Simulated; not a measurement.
{"property": "nucleation of a metal on a surface: a small cluster, flat against heaped", "metal": "Mo", "atoms": 5, "substrate": "monolayer WS₂", "series": ["Mo clusters on monolayer WS₂, by the number of atoms", "Clusters of 5 atoms on monolayer WS₂, by the metal", "Clusters of 5 Mo atoms, by the substrate"], "slab": "It's one free-standing layer. Its cell has 48 atoms.", "method": "Plane-wave PAW DFT, with a dipole correction, a 2×2 k-mesh and 0.03 eV of Gaussian smearing, from which the energies are extrapolated to none. r²SCAN+rVV10 (cutoff 450 eV) chose the structures. PBEsol (420 eV) and rev-vdW-DF2 (420 eV) relaxed those again wherever they give a value, with no wider search. Each of these has its own lattice constant. In the DFT code each final energy had a search for lower electronic states with collinear spins, which doesn't try every magnetic order. There is no spin–orbit, zero-point or thermal term, and no vibrations were calculated. The free atom is in each method's lowest state, which needn't be the real atom's.", "search": "The learned potentials PET-MAD-S v1.6.0 and PET-OMat-S v1.0.0 (with D3) and a third one relaxed 470 random, grown and altered starts, and any that split or came within 4.3 Å of its periodic image was dropped. r²SCAN+rVV10 at 450 eV on a 1×1 k-mesh shifted off Γ began to relax 23 of their low structures, and went on with 9, of which 5 had the full settings. A potential also chose some of the relaxations' steps, but every structure here ends on DFT's own forces (at most 0.06 eV/Å, or 0.08 in the other relaxed methods). In rev-vdW-DF2 the lone adatom is a lower one, at another site or spin than the one that is printed, from a separate search for its diffusion in the same cell. The clusters had no such search, so that is left out of the agreement on the binding's sign.", "definitions": "A cluster is heaped if an atom sits on top of others, or stands over 1.2 Å above one and clearly further from the slab, so an upright one counts. Any other is called flat, and can be tilted, puckered or even three-dimensional. Either may be a saddle. One under which a bond of the slab has parted counts apart, as reacted. Reactions, alloying and defects weren't searched for. But for their difference, the energies are of the lower of flat and heaped, and a positive binding is a gain.", "known_errors": "This method missed our own marks against measurements. In r²SCAN+rVV10, dimers' binding on metals had a median error of 47% (0.09 eV; always guessing the measured median gives 34%), too strong in 6 of 14, with the right sign in 10 of 11 changes over 0.1 eV. Lone atoms' binding, nearly all on metals, had a median error of 26% (0.53 eV; always guessing the measured median gives 15%), too strong in 21 of 26, with the right sign in 48 of 62 changes over 0.1 eV. Whether the flat cluster of six is the lower gave the observed wetting in 50 of 59 pairs, and wrongly said 'wets' in 9 and 'does not wet' in 0, while guessing that metals alone are wetted gets 50. No nitride, silica or passivated face was among these. A search of twice the effort from another seed, on 25 random pairs of this sort, ended over 0.1 eV lower for 8 of 129 structures and as much higher for 1 (by at most 1.2 eV, or 11% of that one's binding against free atoms). It found 6 forms that the first hadn't, and missed 3. With a denser mesh (and a metal one layer thicker) or a wider sheet, the binding per atom of 12 clusters of four against free atoms moved by at most 0.09 eV (2%). Heaped less flat moved by at most 0.11 eV (10% of its mean size), but for one case whose new search missed the lowest heap, by 2.0 eV.", "doubts": ["Some of these results are doubtful; see the notes after them."], "energies_eV": {"heaped less flat, for the whole cluster (positive if flat is lower)": {"r²SCAN+rVV10": -1.75, "PBEsol": -2.11, "rev-vdW-DF2": -1.62}, "binding per atom, against lone adatoms": {"r²SCAN+rVV10": 2.2}, "binding of the last atom, against a lone adatom": {"r²SCAN+rVV10": 3.18}, "energy per atom over the bulk metal": {"r²SCAN+rVV10": 2.98, "PBEsol": 2.86, "rev-vdW-DF2": 2.8}, "binding per atom, against free atoms": {"r²SCAN+rVV10": 3.01, "PBEsol": 4.26, "rev-vdW-DF2": 3.96}, "binding against two clusters, of 3 and 2 atoms": {"r²SCAN+rVV10": 4.33, "PBEsol": 4.89, "rev-vdW-DF2": 4.35}}, "agreement_on_the_sign": {"heaped less flat, for the whole cluster (positive if flat is lower)": "all 3 methods agree", "binding per atom, against lone adatoms": "all 2 methods agree"}, "reacted_over_the_lowest_intact_in_r²SCAN+rVV10_eV": -1.88, "structures_in_r²SCAN+rVV10": {"surface_cell_ang": [[12.68, 0.0], [6.34, 10.98]], "flat": {"shape": "planar", "raised_atoms": 0, "distances_between_neighbours_ang": [2.06, 2.07, 2.39, 2.4, 2.63, 2.64, 3.1], "each_atom's_nearest_in_the_slab_ang": ["S 2.46", "S 2.42", "S 2.46", "S 2.56", "S 2.58"], "heights_over_the_clean_slab's_highest_atom_but_H_ang": [2.42, 2.42, 2.41, 2.47, 2.48], "largest_move_of_a_slab_atom_but_H_ang": 0.04, "bader_charge_e": 1.15, "atoms'_Hirshfeld_moments_muB": [0.7, 0.0, -0.7, -0.5, 0.5], "moment_of_the_cell_muB": 0.0, "highest_filled_and_lowest_empty_level_on_the_mesh_from_the_vacuum_eV": [-4.21, -3.79], "binding_within_the_cluster_lifted_off_and_frozen_eV": 9.15, "binding_of_that_frozen_cluster_to_the_slab_eV": 4.15, "distance_to_its_periodic_image_ang": 7.4, "atoms_from_its_middle_ang": ["Mo 2.64 0.67 -0.02", "Mo 0.01 0.75 -0.02", "Mo -2.63 0.71 -0.03", "Mo 1.54 -1.08 0.03", "Mo -1.56 -1.06 0.04"], "nearest_slab_atoms_ang": ["S 0.00 0.88 -2.44", "S -3.16 0.86 -2.42", "S 3.17 0.85 -2.42", "S 1.61 -1.86 -2.41", "S -1.60 -1.86 -2.41"]}, "heaped": {"shape": "three-dimensional", "raised_atoms": 2, "distances_between_neighbours_ang": [2.25, 2.25, 2.39, 2.44, 2.52, 2.69, 2.71, 2.86, 2.91], "each_atom's_nearest_in_the_slab_ang": ["S 2.36, S 2.71", "S 3.93", "S 2.33, S 2.57, S 2.62", "S 3.76", "S 2.28, S 2.38, S 2.48"], "heights_over_the_clean_slab's_highest_atom_but_H_ang": [1.8, 3.81, 1.67, 3.34, 1.49], "largest_move_of_a_slab_atom_but_H_ang": 0.09, "bader_charge_e": 1.57, "atoms'_Hirshfeld_moments_muB": [-0.8, 0.3, 0.6, -0.3, 0.1], "moment_of_the_cell_muB": 0.0, "highest_filled_and_lowest_empty_level_on_the_mesh_from_the_vacuum_eV": [-3.7, -3.23], "binding_within_the_cluster_lifted_off_and_frozen_eV": 10.31, "binding_of_that_frozen_cluster_to_the_slab_eV": 4.75, "distance_to_its_periodic_image_ang": 10.0, "atoms_from_its_middle_ang": ["Mo 0.10 1.73 -0.62", "Mo -0.12 0.74 1.39", "Mo 1.36 -0.45 -0.76", "Mo -0.02 -1.46 0.92", "Mo -1.32 -0.55 -0.93"], "nearest_slab_atoms_ang": ["S 0.06 0.33 -2.52", "S -1.55 -2.42 -2.38", "S -3.14 0.32 -2.38", "S 1.65 -2.41 -2.40", "S 3.25 0.33 -2.39", "S 1.63 3.05 -2.42", "S -1.52 3.04 -2.42", "W -1.57 -0.59 -4.05", "W 1.68 -0.58 -4.03"]}, "reacted": {"shape": "three-dimensional", "distances_between_neighbours_ang": [2.37, 2.4, 2.42, 2.47, 2.49, 2.5, 2.51, 2.7, 2.91], "each_atom's_nearest_in_the_slab_ang": ["S 2.43, S 2.53, S 2.56", "S 2.41, S 2.49", "S 2.43", "S 2.41, S 2.46, S 2.47", "S 2.58, S 2.61"], "heights_over_the_clean_slab's_highest_atom_but_H_ang": [1.4, 1.39, 3.33, 1.36, 2.02], "slab_bonds_parted": {"S–W": 3}, "largest_move_of_a_slab_atom_but_H_ang": 3.69, "bader_charge_e": 2.43, "atoms'_Hirshfeld_moments_muB": [0.6, 0.0, 0.2, -0.1, 0.9], "moment_of_the_cell_muB": 2.0, "highest_filled_and_lowest_empty_level_on_the_mesh_from_the_vacuum_eV": [-4.47, -4.15], "distance_to_its_periodic_image_ang": 9.5, "atoms_from_its_middle_ang": ["Mo 0.07 1.95 -0.50", "Mo -1.45 -0.04 -0.51", "Mo -0.09 0.07 1.43", "Mo 1.46 -0.04 -0.54", "Mo 0.00 -1.94 0.12"], "nearest_slab_atoms_ang": ["S 3.25 0.65 -2.02", "S -3.20 0.68 -2.01", "S 1.74 1.65 1.24", "S 1.64 -2.08 -1.90", "S -1.58 -2.09 -1.91", "S 1.61 3.35 -1.95", "S -1.57 3.32 -1.91", "W 1.61 -0.26 -3.53", "W -1.52 -0.23 -3.51", "W 0.00 2.42 -3.50"]}}, "lone_adatom": {"binding_against_the_free_atom_eV": {"r²SCAN+rVV10": 0.81}, "in_r²SCAN+rVV10": {"each_atom's_nearest_in_the_slab_ang": ["S 2.65, S 2.65, S 2.65"], "heights_over_the_clean_slab's_highest_atom_but_H_ang": [1.92], "largest_move_of_a_slab_atom_but_H_ang": 0.04, "bader_charge_e": 0.49, "atoms'_Hirshfeld_moments_muB": [4.8], "moment_of_the_cell_muB": 6.0, "highest_filled_and_lowest_empty_level_on_the_mesh_from_the_vacuum_eV": [-4.34, -3.68]}}, "free_atom's_unpaired_electrons": {"r²SCAN+rVV10": 6.0, "PBEsol": 6.0, "rev-vdW-DF2": 6.0, "HSE06+D3(BJ)": 6.0}, "bulk_metal_cohesive_energy_eV": {"r²SCAN+rVV10": 5.99, "PBEsol": 7.12, "rev-vdW-DF2": 6.76}, "clean_slab_in_r²SCAN+rVV10": {"band_edges_from_the_vacuum_on_a_3x3_mesh_through_Gamma_eV": [-5.95, -3.98]}, "other_runs": "Those of the lone adatom, the clean slab and the other references are in this pair's record of two atoms, and each smaller cluster's in its own.", "notes_on_the_results": {"doubts": ["With 5 Mo a reacted structure lies lower in r²SCAN+rVV10, so the intact ones that the energies use are only metastable."]}, "run_times": ["relaxations with a learned potential, and not DFT, 5 runs (53 atoms): 1 to 25 s each on one shared H100.", "search for a cluster's structures on the learned potential PET-MAD-S v1.6.0 (53 atoms): 310 s on 8 vCPUs (Intel Xeon).", "search for a cluster's structures on the learned potential PET-OMat-S v1.0.0 (53 atoms): 265 s on 8 vCPUs (Intel Xeon).", "r²SCAN+rVV10 points of a first look at a cluster, in the DFT code, 12 runs (53 atoms): 150 to 1,187 s each on 8 vCPUs (AMD EPYC, Intel Xeon).", "r²SCAN+rVV10 points of a first look at a cluster (first steps chosen on PET-MAD-S v1.6.0, corrected to them), in the DFT code, 5 runs (53 atoms): 149 to 956 s each on 8 vCPUs (AMD EPYC, Intel Xeon).", "r²SCAN+rVV10 points of a first look at a cluster (first steps chosen on PET-OMat-S v1.0.0, corrected to them), in the DFT code, 6 runs (53 atoms): 177 to 1,074 s each on 8 vCPUs (AMD EPYC, Intel Xeon).", "r²SCAN+rVV10 points that relax a cluster (first steps chosen on PET-MAD-S v1.6.0, corrected to them), in the DFT code, 2 runs (53 atoms): 229 to 409 s each on 8 vCPUs (Intel Xeon).", "r²SCAN+rVV10 points that relax a cluster, in the DFT code, 5 runs (53 atoms): 277 to 603 s each on 8 vCPUs (AMD EPYC, Intel Xeon).", "r²SCAN+rVV10 points that relax a cluster (first steps chosen on PET-OMat-S v1.0.0, corrected to them), in the DFT code, 2 runs (53 atoms): 360 to 478 s each on 8 vCPUs (Intel Xeon).", "r²SCAN+rVV10 points that relax a cluster, with the search for lower states, in the DFT code, 4 runs (53 atoms): 443 to 1,435 s each on 16 vCPUs (AMD EPYC, Intel Xeon).", "r²SCAN+rVV10 points that relax a cluster, with the search for lower states (first steps chosen on PET-OMat-S v1.0.0, corrected to them), in the DFT code (53 atoms): 380 s on 16 vCPUs (AMD EPYC).", "PBEsol points that relax a cluster, with the search for lower states, in the DFT code, 2 runs (53 atoms): 182 to 270 s each on 16 vCPUs (Intel Xeon).", "rev-vdW-DF2 points that relax a cluster, with the search for lower states, in the DFT code, 2 runs (53 atoms): 453 to 589 s each on 16 vCPUs (Intel Xeon).", "r²SCAN+rVV10 single points of a cluster lifted off its slab, with the search for lower states, in the DFT code, 2 runs (5 atoms): 400 to 504 s each on 8 vCPUs (AMD EPYC 9755)."]}